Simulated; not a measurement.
{"series": "Adsorption of the radicals CH3, NH2, OH and F on TiN(111), with a full layer of O in the places of the next N, and H on one O in three, beyond DFT", "what_changes": "the element", "about": "These values are gathered from the members' own records, and the series may have further members that aren't given here. A pair of members is compared in the methods that have both. The methods disagree on it if two put it in opposite orders, each by more than any stated margin, and it's otherwise too close to tell if one is within that margin. Signs are counted likewise. A percentage is null where the mean size is within the margin. Agreement between methods doesn't show that they're right.", "quantities": [{"quantity": "adsorption energy, in eV", "methods_and_checks": ["Plane-wave PAW DFT, with one adsorbate in a periodic slab's cell. A learned potential proposed the poses, r²SCAN+rVV10 relaxed the best, and the other functionals took its lowest structure, which they relaxed again on metals and left as it was elsewhere, so another form may be lower in them. Each value is for the lowest structure found in which the adsorbate stays whole, counted from the clean slab and the free adsorbate, and is negative for binding. A member that reacted in every start, or in effect in its lowest structure, is missing. Reactions weren't searched for and no barrier was calculated, so a member with no remark on a lower product may be only metastable too. Members can also differ in their cell, as each one's coverage shows, and unlike surfaces in their slab's thickness and in how fully they're ended. The methods beyond DFT are single points on r²SCAN+rVV10's structures. The RPA takes the whole slab and PBEsol's orbitals, and rSE adds renormalised single excitations. A CCSD(T)-corrected value is RPA+rSE's on the slab, or failing that r²SCAN+rVV10's, plus CCSD(T)'s difference from it on a capped cluster."], "members": [{"member": "NH2", "note": "1.1 per nm²; N bonded to the surface's Ti at 1.89 Å, with 3 Ti–N bonds of the slab opened; the search also met a lower product of a reaction, at -3.47 eV in r²SCAN+rVV10; in r²SCAN+rVV10 its class is unchecked against measurements; in RPA its class is unchecked against measurements", "RPA": -1.74, "r²SCAN+rVV10": -2.04, "rev-vdW-DF2": -2.08, "vdW-DF2": -2.62, "RPBE": -2.04}, {"member": "OH", "note": "1.1 per nm²; O bonded to the surface's Ti at 1.81 Å, with 3 Ti–N bonds of the slab opened; the search also met a lower product of a reaction, at -3.80 eV in r²SCAN+rVV10; in r²SCAN+rVV10 its class is unchecked against measurements; in RPA its class is unchecked against measurements", "RPA": -2.55, "r²SCAN+rVV10": -3.04, "rev-vdW-DF2": -3.09, "vdW-DF2": -3.63, "RPBE": -3.05}, {"member": "F", "note": "1.1 per nm²; F bonded to the surface's Ti at 1.77 Å, with 3 Ti–N bonds of the slab opened; in r²SCAN+rVV10 its class is unchecked against measurements; in RPA its class is unchecked against measurements", "RPA": -3.54, "r²SCAN+rVV10": -4.32, "rev-vdW-DF2": -4.41, "vdW-DF2": -4.97, "RPBE": -4.39}], "agreement": {"margin": 0.05, "all methods": {"on_each_member's_sign": {"agree": 3, "disagree": 0}, "on_each_pair's_order": {"agree": 3, "disagree": 0}}, "r²SCAN+rVV10 against RPA": {"on_each_member's_sign": {"agree": 3, "disagree": 0}, "on_each_pair's_order": {"agree": 3, "disagree": 0}, "mean_difference": -0.523, "mean_absolute_difference_as_percent_of_the_mean_size": 20.1, "mean_absolute_difference_in_changes_between_members_as_percent_of_their_mean_size": 26.7}, "rev-vdW-DF2 against RPA": {"on_each_member's_sign": {"agree": 3, "disagree": 0}, "on_each_pair's_order": {"agree": 3, "disagree": 0}, "mean_difference": -0.583, "mean_absolute_difference_as_percent_of_the_mean_size": 22.3, "mean_absolute_difference_in_changes_between_members_as_percent_of_their_mean_size": 29.4}, "vdW-DF2 against RPA": {"on_each_member's_sign": {"agree": 3, "disagree": 0}, "on_each_pair's_order": {"agree": 3, "disagree": 0}, "mean_difference": -1.13, "mean_absolute_difference_as_percent_of_the_mean_size": 43.3, "mean_absolute_difference_in_changes_between_members_as_percent_of_their_mean_size": 30.6}, "RPBE against RPA": {"on_each_member's_sign": {"agree": 3, "disagree": 0}, "on_each_pair's_order": {"agree": 3, "disagree": 0}, "mean_difference": -0.55, "mean_absolute_difference_as_percent_of_the_mean_size": 21.1, "mean_absolute_difference_in_changes_between_members_as_percent_of_their_mean_size": 30.6}}}]}